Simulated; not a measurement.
{"material": "amorphous Si₆₃Ta₃₀Y₇ oxide", "family": "silicate, aluminate and oxynitride glasses", "design": {"Al": 0, "Mg": 0, "Sr": 0, "La": 0, "Y": 7, "Sc": 0, "Ta": 30, "Ti": 0, "nitrogen": 0}, "nominal_atomic_percent": {"Si": 20.23, "Ta": 9.63, "Y": 2.25, "O": 67.9}, "method": "One small cell of this glass, which a learned potential quenched from the melt. r²SCAN in the DFT code relaxed the atoms without spin, in a cell whose volume the potential had set, and HSE06 was run on the result. A gap lies between a cell's highest filled and lowest empty levels at Γ, so tail and defect states count. The formation energy is from the elements' crystals and O₂ and N₂ molecules, with no correction. The quench is many orders of magnitude faster than any real melt's, and the glass has no hydrogen or pores, so a deposited film may be denser or lighter. This composition may crystallise or unmix when it is really melted.", "check_against_measurements": "None of these values has been checked against measurements.", "atoms_in_the_cell": {"O": 55, "Si": 16, "Ta": 8, "Y": 2}, "shows_crystalline_order": false, "formation_energy_ev_per_atom": -3.003, "r2scan_gap_ev": 4.44, "hse06_gap_ev": 5.575, "relaxation": {"converged": true, "steps": 8, "energy_change_ev": -0.184, "largest_force_left_ev_per_angstrom": 0.059}, "structure_from_the_learned_potential": {"cubic_cell_side_angstrom": 10.761, "positions_angstrom": {"O": [[1.542, 6.693, 7.563], [2.653, 1.31, 8.003], [0.438, 4.221, 2.825], [10.482, 4.771, 7.099], [1.795, 4.458, 0.606], [6.513, 4.898, 3.476], [8.32, 8.408, 6.137], [5.195, 0.473, 0.602], [10.709, 1.115, 8.73], [10.612, 6.264, 1.248], [6.03, 2.749, 1.882], [5.524, 2.884, 7.609], [0.961, 1.59, 2.11], [9.543, 5.216, 4.627], [6.745, 9.273, 0.867], [2.453, 5.404, 5.522], [1.814, 9.945, 0.966], [5.5, 6.118, 9.313], [0.292, 5.562, 9.526], [1.473, 9.47, 3.595], [7.944, 6.669, 10.18], [10.321, 9.768, 7.508], [7.363, 0.738, 4.061], [9.974, 0.184, 3.826], [9.823, 7.209, 7.814], [5.212, 2.718, 10.135], [2.053, 7.043, 0.091], [7.281, 1.501, 9.078], [6.12, 9.455, 5.345], [5.01, 0.155, 7.829], [9.258, 2.513, 4.772], [7.358, 4.583, 6.027], [0.079, 8.283, 5.503], [6.198, 8.164, 7.664], [3.443, 2.344, 1.281], [8.403, 4.057, 1.983], [4.201, 8.844, 1.243], [9.922, 9.754, 1.295], [6.273, 5.156, 0.851], [4.847, 4.604, 5.311], [3.068, 2.84, 5.982], [8.661, 0.397, 6.215], [7.234, 4.193, 9.318], [3.019, 3.764, 3.529], [4.382, 8.492, 9.41], [2.66, 8.002, 5.479], [1.986, 9.503, 9.098], [6.304, 6.845, 5.327], [1.734, 10.356, 6.097], [5.328, 10.319, 3.061], [8.6, 6.921, 2.68], [8.877, 2.666, 7.453], [8.26, 10.01, 8.969], [4.049, 6.736, 7.276], [4.963, 1.027, 5.22]], "Si": [[6.807, 5.568, 10.115], [6.375, 2.858, 9.002], [0.144, 6.027, 8.003], [2.676, 6.698, 6.438], [1.473, 9.053, 5.145], [8.847, 0.935, 4.687], [3.339, 4.128, 5.077], [5.967, 0.016, 4.459], [0.985, 5.796, 0.188], [6.74, 8.191, 6.092], [4.984, 7.333, 8.42], [5.415, 9.86, 1.545], [9.797, 8.424, 6.746], [4.951, 2.106, 0.832], [6.269, 5.259, 5.028], [6.771, 4.198, 2.054]], "Ta": [[1.312, 0.013, 7.94], [8.935, 0.758, 8.069], [9.595, 5.338, 2.748], [9.121, 3.919, 6.059], [0.45, 10.515, 2.342], [2.793, 8.736, 10.716], [4.292, 1.617, 6.93], [1.906, 3.251, 2.091]], "Y": [[6.197, 10.115, 9.383], [8.624, 8.069, 0.876]]}}, "structure_relaxed_by_dft": {"cubic_cell_side_angstrom": 10.761, "positions_angstrom": {"O": [[1.537, 6.705, 7.591], [2.74, 1.277, 7.982], [0.398, 4.181, 2.751], [10.433, 4.805, 7.121], [1.832, 4.508, 0.608], [6.484, 4.898, 3.46], [8.333, 8.402, 6.141], [5.198, 0.468, 0.593], [10.733, 1.165, 8.688], [10.598, 6.289, 1.27], [6.016, 2.729, 1.878], [5.585, 2.884, 7.589], [0.957, 1.593, 2.065], [9.509, 5.196, 4.606], [6.754, 9.263, 0.836], [2.387, 5.358, 5.55], [1.782, 9.896, 0.995], [5.496, 6.104, 9.293], [0.263, 5.597, 9.559], [1.486, 9.437, 3.611], [7.929, 6.644, 10.221], [10.32, 9.83, 7.501], [7.436, 0.677, 4.005], [10.067, 0.246, 3.911], [9.832, 7.264, 7.862], [5.235, 2.689, 10.1], [2.039, 7.076, 0.098], [7.307, 1.474, 9.081], [6.133, 9.468, 5.361], [5.077, 0.164, 7.779], [9.216, 2.542, 4.81], [7.304, 4.595, 6.029], [0.079, 8.279, 5.536], [6.2, 8.133, 7.65], [3.444, 2.367, 1.247], [8.369, 4.046, 1.982], [4.208, 8.857, 1.217], [9.916, 9.778, 1.429], [6.229, 5.127, 0.836], [4.806, 4.636, 5.313], [3.081, 2.806, 5.968], [8.618, 0.409, 6.229], [7.242, 4.189, 9.326], [2.985, 3.773, 3.523], [4.368, 8.481, 9.38], [2.654, 7.955, 5.471], [1.961, 9.541, 9.131], [6.302, 6.864, 5.281], [1.747, 10.311, 6.127], [5.347, 10.298, 3.054], [8.536, 6.885, 2.635], [8.828, 2.654, 7.446], [8.282, 9.989, 8.977], [4.049, 6.699, 7.258], [5.072, 1.087, 5.186]], "Si": [[6.787, 5.557, 10.117], [6.42, 2.844, 8.999], [0.125, 6.051, 8.026], [2.659, 6.665, 6.444], [1.477, 9.019, 5.162], [8.869, 0.955, 4.712], [3.302, 4.11, 5.08], [6.022, 0.015, 4.437], [0.972, 5.821, 0.221], [6.75, 8.187, 6.091], [4.972, 7.323, 8.405], [5.435, 9.862, 1.53], [9.804, 8.461, 6.773], [4.945, 2.104, 0.809], [6.231, 5.271, 5.006], [6.738, 4.183, 2.039]], "Ta": [[1.355, 0.055, 7.941], [8.966, 0.739, 8.068], [9.543, 5.324, 2.753], [9.062, 3.942, 6.099], [0.472, 10.536, 2.402], [2.786, 8.756, 10.72], [4.377, 1.619, 6.895], [1.886, 3.264, 2.074]], "Y": [[6.227, 10.109, 9.377], [8.643, 8.058, 0.88]]}}, "run_times": ["a learned potential's quench at 7 K/ps in LAMMPS, 4 melts to a run, 4 runs (402 atoms): 3,258 to 3,623 s each on 4 vCPUs (AMD EPYC).", "a learned potential's quench of 6 small cells in LAMMPS (81 atoms): 297 s on 4 vCPUs (AMD EPYC).", "r²SCAN relaxation, 6 runs (78 to 81 atoms): 41 to 71 s each on 16 vCPUs (AMD EPYC, Intel Xeon).", "r²SCAN single point, 6 runs (78 to 81 atoms): 7 to 16 s each on 16 vCPUs (AMD EPYC, Intel Xeon).", "HSE06 single point, 6 runs (78 to 81 atoms): 13 to 28 s each on 16 vCPUs (AMD EPYC, Intel Xeon)."]}